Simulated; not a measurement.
{"material": "P2₁2₁2₁ BeO₂H₂(001) on F-43m InAs(110)", "family": "junctions of semiconductors and insulators", "design": {"substrate": "InAs", "film": "BeO2H2", "fit": 1}, "method": "One abrupt interface between two stoichiometric slabs in vacuum, at 0 K, with the film strained to the substrate. Indices are on the axes of each space group's standard setting. Each crystal was relaxed beforehand in r²SCAN+rVV10 in VASP. The learned potential PET-MAD ranked its faces and endings, and with D3 chose the arrangement, and but for magnetic metals and some other magnets set the film's thinning and inner displacements and each slab's far face, which DFT holds as they are. r²SCAN+rVV10 in our DFT code (PAW, 480 eV, dipole correction) relaxed up to 6 Å on each side of the interface, and the same atoms of each slab alone, for up to three pairs of endings. The values are those of the pair with the highest work of separation less the cost of its two cuts, which is the potential's less what the bare slabs gain in DFT. Band edges are those of the unstrained bulk crystals in HSE06, plus any spin–orbit shift from r²SCAN in VASP, lined up by the atoms' potentials in each slab's middle, and followed to the interface along any field there.", "check_against_measurements": {"summary": "The valence offsets were compared with published measurements on 103 pairs, whatever face was measured, and the conduction offsets on 40, many of them derived from measured gaps. They were 0.91 and 0.93 eV off (root mean square). Half of the valence offsets were within 0.38 eV, but 19 missed by over 1 eV, and the worst by 3.9 eV. Sorted afterwards, those with a face that is said to be made neutral by a partly filled plane, or with a warning of a field, did no better than predicting no change, and those with a gap of over 6 eV were about 1.2 eV off. The work and the dipole are unchecked. About a fifth of the library was added after this comparison: most of its magnets, ordered alloys and semimetals, every crystal of over 24 atoms, and those with Pr, Nd or a noble gas.", "properties": {"valence offset": {"bar": "missed, with a mean error in a change of 0.92 eV, against a bar of 0.35 and 1.76 for predicting no change", "least_change_taken_as_resolved": "0.95 eV"}, "conduction offset": {"bar": "missed, with a mean error in a change of 0.70 eV, against a bar of 0.35 and 1.42 for predicting no change", "least_change_taken_as_resolved": "0.95 eV"}}}, "known_limit": "Our DFT code often warns that a k-mesh, which is shifted off Γ, lacks the crystal's symmetry. For 107 bulk crystals with that warning, the HSE06 gaps were within 0.1 eV of VASP's. Its effect on the slabs is untested.", "warnings": ["Nothing tests how far the two crystals would react in time, or whether this interface could be grown. Other faces, endings or oxygen contents can give very different values."], "caution": "Some of these results are doubtful; see the notes after them.", "substrate": {"formula": "InAs", "space_group": "F-43m", "lattice_lengths_A": [6.088, 6.088, 6.088], "face": "(110)", "cells_in_the_ending": 1, "outer_planes_before_relaxing": "InAs, InAs at 2.2 Å", "on_the_relaxed_bare_face": "each element's outermost atom lies at a depth of 0.0 Å for As and 0.7 Å for In", "hse06_gap_eV": 0.29, "r2scan_rvv10_gap_without_spin_orbit_coupling_eV": 0.12, "spin_orbit_coupling_included": true, "bare_ionisation_energy_eV": 5.13, "bare_electron_affinity_eV": 4.84}, "film": {"formula": "BeO2H2", "space_group": "P2_12_12_1", "lattice_lengths_A": [4.432, 4.564, 6.957], "face": "(001)", "cells_in_the_ending": 1, "outer_planes_before_relaxing": "OH, Be at 0.5 Å, OH at 1.2 Å, OH at 1.6 Å", "on_the_relaxed_bare_face": "each element's outermost atom lies at a depth of 0.0 Å for H, 0.3 Å for O and 1.1 Å for Be", "note": "The lattice lengths are the unstrained crystal's, and the bare levels the strained film's.", "hse06_gap_eV": 7.6, "r2scan_rvv10_gap_without_spin_orbit_coupling_eV": 6.24, "spin_orbit_coupling_included": false, "bare_ionisation_energy_eV": 8.79, "bare_electron_affinity_eV": 1.18}, "fit": "4 cells of BeO₂H₂(001) on 3 of InAs(110), with [100] along [1-10], in 78.6 Å² and 266 atoms; the film is strained by +0.0% and −2.9% in the plane and +1.8% along its normal", "values": {"valence_offset_eV": -4.57, "conduction_offset_eV": 2.74, "work_of_separation_J_per_m2": 0.45, "shortest_distance_across_A": 2.3, "interface_dipole_eV": -0.92, "alignment": "straddling (type I), with the lower conduction edge in InAs and the higher valence edge in InAs"}, "standard_errors": {"valence_offset_eV": 0.19, "conduction_offset_eV": 0.19, "interface_dipole_eV": 0.02, "shortest_distance_across_A": 0.05}, "definitions": {"valence_offset_eV": "The film's valence edge less the substrate's.", "conduction_offset_eV": "The film's conduction edge less the substrate's.", "work_of_separation_J_per_m2": "The energy to part the interface into two relaxed slabs, with the film still strained.", "shortest_distance_across_A": "The shortest distance between an atom of the substrate and one of the film.", "interface_dipole_eV": "How far joining raises the film's levels against the substrate's, from where a common vacuum level puts them.", "standard_errors": "Rough allowances for tied endings, a field in a slab, charge in r²SCAN's bands or a semimetal's gap on the k-mesh. They aren't statistical, and leave out the method's own error."}, "search": ["the learned potential PET-MAD, with D3's dispersion, relaxed 32 placings of 2 pairs of endings, and has a work of separation of 0.42 J/m² for this one", "InAs ends, before relaxing and in one cell of its face, in InAs, InAs at 2.2 Å", "BeO₂H₂ ends, before relaxing and in one cell of its face, in OH, Be at 0.5 Å, OH at 1.2 Å, OH at 1.6 Å", "BeO₂H₂ is chiral, and the search may have laid it in either hand"], "other_endings": ["in the same DFT with BeO₂H₂ ending in H, O at 0.4 Å, Be at 1.1 Å, OH at 1.6 Å (the cut goes through a plane of O₂H, and leaves it partly filled, with O), which ranks 0.02 J/m² behind: valence offset −4.19 eV, conduction offset +3.13 eV, dipole −0.96 eV and work of separation 0.46 J/m², with a bare ionisation energy of 8.36 eV for BeO₂H₂ and H–As nearest across (its joined cell's furthest atom, of H, moved 3.00 Å; less sure, for a rearranged joined cell)", "another pair of endings ties with the first, in this ranking or in the potential's alone, so its values could have come first"], "bonding": "shortest distance across 2.30 Å (O–In, the film's atom first); contacts within 1.17 times their covalent radii and 0.7 Å of both atoms' shortest: O–In 3.8 per nm² at 2.30–2.31 Å", "structure": {"cell_A": [[4.305, 0.0, 0.0], [0.0, 18.263, 0.0], [0.0, 0.0, 56.0]], "symbols": "In As In As In As In As In As In As In As In As In As In As In As In As In As In As In As In As In As In As In As In As In As In As In As In As In As In As In As In As In As In As In As In As In As O H Be H O O H Be H O O H Be H O O H Be H O O H Be H O O H Be H O O H Be H O O H Be H O O H Be H O O H Be H O O H Be H O O H Be H O O H Be H O O H Be H O O H Be H O O H Be H O O H Be H O O H Be H O O H Be H O O H Be H O O H Be H O O H Be H O O H Be H O O H Be H O O H Be H O O H Be H O O H Be H O O H Be H O O H Be H O O H Be H O O H Be H O O H Be H O O H Be H O O H Be H O O H Be H O O H Be H O O H Be H O O H Be H O O H Be H O O H Be H O", "substrate_atoms": 66, "positions_from_the_learned_potential_A": [[0.0, 0.43, 8.25], [2.16, 1.72, 7.51], [2.16, 3.03, 9.82], [0.01, 4.55, 9.95], [0.0, 0.02, 12.1], [2.16, 1.55, 12.04], [2.15, 3.04, 14.22], [0.0, 4.57, 14.22], [4.3, 6.09, 16.37], [2.15, 1.52, 16.37], [2.15, 3.04, 18.52], [4.3, 4.57, 18.52], [0.0, 0.0, 20.67], [2.15, 1.52, 20.67], [2.15, 3.04, 22.83], [0.0, 4.57, 22.83], [4.3, 18.23, 25.04], [2.15, 1.53, 25.01], [2.12, 3.13, 27.12], [4.28, 4.63, 27.05], [4.27, 0.54, 28.98], [2.13, 1.94, 29.42], [0.0, 6.52, 8.25], [2.16, 7.81, 7.51], [2.16, 9.12, 9.82], [0.01, 10.64, 9.95], [0.0, 6.11, 12.1], [2.16, 7.64, 12.04], [2.15, 9.13, 14.22], [0.0, 10.65, 14.22], [4.3, 12.18, 16.37], [2.15, 7.61, 16.37], [2.15, 9.13, 18.52], [4.3, 10.65, 18.52], [0.0, 6.09, 20.67], [2.15, 7.61, 20.67], [2.15, 9.13, 22.83], [0.0, 10.65, 22.83], [4.3, 6.11, 24.92], [2.15, 7.59, 24.93], [2.16, 9.04, 27.12], [0.01, 10.5, 26.9], [0.03, 6.39, 28.97], [2.19, 7.81, 29.45], [0.0, 12.61, 8.25], [2.16, 13.9, 7.51], [2.16, 15.21, 9.82], [0.01, 16.73, 9.95], [0.0, 12.2, 12.1], [2.16, 13.73, 12.04], [2.15, 15.22, 14.22], [0.0, 16.74, 14.22], [4.3, 18.26, 16.37], [2.15, 13.7, 16.37], [2.15, 15.22, 18.52], [4.3, 16.74, 18.52], [0.0, 12.18, 20.67], [2.15, 13.7, 20.67], [2.15, 15.22, 22.83], [0.0, 16.74, 22.83], [4.3, 12.24, 24.93], [2.15, 13.78, 25.02], [2.15, 15.18, 27.33], [4.3, 16.77, 27.27], [0.02, 12.18, 28.85], [2.16, 13.56, 29.37], [3.1, 12.22, 48.21], [2.88, 11.33, 48.49], [2.04, 12.87, 47.36], [0.04, 12.04, 47.32], [2.26, 9.76, 46.88], [0.86, 12.08, 46.72], [3.19, 9.91, 46.65], [1.37, 10.76, 45.95], [0.33, 13.49, 45.53], [0.17, 9.87, 45.36], [2.31, 11.26, 44.72], [2.52, 12.2, 44.56], [3.51, 10.34, 44.14], [0.97, 11.38, 43.55], [2.94, 13.56, 43.43], [0.09, 11.29, 43.12], [2.06, 13.65, 43.0], [3.82, 12.62, 42.4], [0.48, 9.89, 41.99], [0.72, 13.53, 41.82], [2.88, 12.16, 41.15], [2.64, 11.23, 40.98], [1.67, 13.08, 40.58], [4.2, 12.05, 39.99], [2.25, 9.85, 39.88], [0.78, 12.14, 39.57], [3.13, 9.76, 39.46], [1.36, 10.8, 38.86], [0.37, 13.53, 38.48], [0.14, 9.89, 38.31], [2.31, 11.25, 37.62], [2.54, 12.18, 37.45], [3.51, 10.34, 37.05], [0.97, 11.38, 36.46], [2.94, 13.56, 36.34], [0.09, 11.29, 36.04], [2.06, 13.65, 35.92], [3.82, 12.62, 35.36], [0.48, 9.93, 34.83], [0.72, 13.51, 34.79], [2.88, 12.11, 34.12], [2.66, 11.17, 34.1], [1.66, 13.01, 33.57], [4.15, 12.08, 32.95], [1.97, 9.59, 32.37], [0.78, 11.97, 32.68], [2.32, 9.12, 31.59], [1.03, 10.72, 31.82], [0.14, 13.7, 31.17], [0.26, 10.6, 30.51], [3.1, 7.66, 48.21], [2.88, 6.76, 48.49], [2.04, 8.3, 47.36], [0.04, 7.48, 47.32], [2.26, 5.19, 46.88], [0.86, 7.52, 46.72], [3.19, 5.34, 46.65], [1.37, 6.19, 45.95], [0.33, 8.93, 45.53], [0.17, 5.3, 45.36], [2.31, 6.69, 44.72], [2.52, 7.63, 44.56], [3.51, 5.77, 44.14], [0.97, 6.81, 43.55], [2.94, 9.0, 43.43], [0.09, 6.73, 43.12], [2.06, 9.08, 43.0], [3.82, 8.05, 42.4], [0.48, 5.33, 41.99], [0.72, 8.96, 41.82], [2.88, 7.6, 41.15], [2.64, 6.67, 40.98], [1.67, 8.52, 40.58], [4.2, 7.49, 39.99], [2.25, 5.29, 39.88], [0.78, 7.57, 39.57], [3.13, 5.19, 39.46], [1.36, 6.24, 38.86], [0.37, 8.96, 38.48], [0.14, 5.33, 38.31], [2.31, 6.69, 37.62], [2.54, 7.61, 37.45], [3.51, 5.77, 37.05], [0.97, 6.81, 36.46], [2.94, 9.0, 36.34], [0.09, 6.73, 36.04], [2.06, 9.08, 35.92], [3.8, 8.05, 35.31], [0.5, 5.32, 34.81], [0.67, 8.99, 34.67], [2.8, 7.59, 34.08], [2.63, 6.64, 34.0], [1.54, 8.41, 33.44], [4.03, 7.44, 32.86], [2.19, 5.13, 32.62], [0.66, 7.28, 32.64], [2.94, 4.97, 32.01], [1.03, 5.95, 31.99], [0.36, 9.75, 30.06], [0.1, 5.24, 30.97], [3.1, 3.09, 48.21], [2.88, 2.2, 48.49], [2.04, 3.74, 47.36], [0.04, 2.91, 47.32], [2.26, 0.62, 46.88], [0.86, 2.95, 46.72], [3.19, 0.78, 46.65], [1.37, 1.62, 45.95], [0.33, 4.36, 45.53], [0.17, 0.74, 45.36], [2.31, 2.13, 44.72], [2.52, 3.07, 44.56], [3.51, 1.2, 44.14], [0.97, 2.25, 43.55], [2.94, 4.43, 43.43], [0.09, 2.16, 43.12], [2.06, 4.51, 43.0], [3.82, 3.49, 42.4], [0.48, 0.76, 41.99], [0.72, 4.4, 41.82], [2.88, 3.03, 41.15], [2.64, 2.1, 40.98], [1.67, 3.95, 40.58], [4.2, 2.92, 39.99], [2.25, 0.72, 39.88], [0.78, 3.01, 39.57], [3.13, 0.63, 39.46], [1.36, 1.67, 38.86], [0.37, 4.4, 38.48], [0.14, 0.76, 38.31], [2.31, 2.12, 37.62], [2.54, 3.05, 37.45], [3.51, 1.21, 37.05], [0.97, 2.25, 36.46], [2.94, 4.43, 36.34], [0.09, 2.16, 36.04], [2.06, 4.51, 35.92], [3.8, 3.47, 35.3], [0.54, 0.82, 34.94], [0.68, 4.38, 34.65], [2.83, 2.97, 34.09], [2.69, 2.02, 33.91], [1.62, 3.81, 33.45], [4.12, 2.86, 32.8], [2.25, 0.68, 32.7], [0.74, 2.82, 32.47], [3.07, 0.51, 32.16], [1.17, 1.45, 31.8], [0.39, 4.32, 30.84], [0.09, 0.41, 31.26], [3.1, 16.79, 48.21], [2.88, 15.9, 48.49], [2.04, 17.44, 47.36], [0.04, 16.61, 47.32], [2.26, 14.32, 46.88], [0.86, 16.65, 46.72], [3.19, 14.47, 46.65], [1.37, 15.32, 45.95], [0.33, 18.06, 45.53], [0.17, 14.44, 45.36], [2.31, 15.82, 44.72], [2.52, 16.76, 44.56], [3.51, 14.9, 44.14], [0.97, 15.95, 43.55], [2.94, 18.13, 43.43], [0.09, 15.86, 43.12], [2.06, 18.21, 43.0], [3.82, 17.18, 42.4], [0.48, 14.46, 41.99], [0.72, 18.1, 41.82], [2.88, 16.73, 41.15], [2.64, 15.8, 40.98], [1.67, 17.65, 40.58], [4.2, 16.62, 39.99], [2.25, 14.42, 39.88], [0.78, 16.7, 39.57], [3.13, 14.32, 39.46], [1.36, 15.37, 38.86], [0.37, 18.09, 38.48], [0.14, 14.46, 38.31], [2.31, 15.82, 37.62], [2.54, 16.75, 37.45], [3.51, 14.9, 37.05], [0.97, 15.95, 36.46], [2.94, 18.13, 36.34], [0.09, 15.86, 36.04], [2.06, 18.21, 35.92], [3.86, 17.21, 35.35], [0.52, 14.46, 34.93], [0.77, 18.14, 34.78], [2.94, 16.75, 34.1], [2.71, 15.81, 33.98], [1.72, 17.66, 33.55], [4.21, 16.69, 33.04], [2.21, 14.36, 32.91], [0.82, 16.64, 32.67], [3.06, 14.36, 32.32], [1.08, 15.17, 32.25], [0.4, 17.79, 31.52], [4.22, 14.55, 31.55]], "relaxed_positions_A": [[0.0, 0.43, 8.25], [2.16, 1.72, 7.51], [2.16, 3.03, 9.82], [0.01, 4.55, 9.95], [0.0, 0.02, 12.1], [2.16, 1.55, 12.04], [2.15, 3.04, 14.22], [0.0, 4.57, 14.22], [4.3, 6.09, 16.37], [2.15, 1.52, 16.37], [2.15, 3.04, 18.52], [4.3, 4.57, 18.52], [0.0, 0.0, 20.67], [2.15, 1.52, 20.67], [2.15, 3.04, 22.83], [0.0, 4.57, 22.83], [4.31, 18.21, 25.04], [2.15, 1.51, 25.0], [2.14, 3.14, 27.09], [4.3, 4.64, 27.05], [4.27, 0.55, 28.98], [2.13, 1.97, 29.43], [0.0, 6.52, 8.25], [2.16, 7.81, 7.51], [2.16, 9.12, 9.82], [0.01, 10.64, 9.95], [0.0, 6.11, 12.1], [2.16, 7.64, 12.04], [2.15, 9.13, 14.22], [0.0, 10.65, 14.22], [4.3, 12.18, 16.37], [2.15, 7.61, 16.37], [2.15, 9.13, 18.52], [4.3, 10.65, 18.52], [0.0, 6.09, 20.67], [2.15, 7.61, 20.67], [2.15, 9.13, 22.83], [0.0, 10.65, 22.83], [4.3, 6.13, 24.9], [2.15, 7.6, 24.95], [2.17, 9.05, 27.14], [0.01, 10.52, 26.92], [0.03, 6.39, 28.97], [2.2, 7.8, 29.48], [0.0, 12.61, 8.25], [2.16, 13.9, 7.51], [2.16, 15.21, 9.82], [0.01, 16.73, 9.95], [0.0, 12.2, 12.1], [2.16, 13.73, 12.04], [2.15, 15.22, 14.22], [0.0, 16.74, 14.22], [4.3, 18.26, 16.37], [2.15, 13.7, 16.37], [2.15, 15.22, 18.52], [4.3, 16.74, 18.52], [0.0, 12.18, 20.67], [2.15, 13.7, 20.67], [2.15, 15.22, 22.83], [0.0, 16.74, 22.83], [4.31, 12.24, 24.92], [2.15, 13.78, 25.04], [2.15, 15.17, 27.34], [4.3, 16.76, 27.29], [-0.01, 12.18, 28.89], [2.13, 13.58, 29.42], [3.11, 12.2, 48.22], [2.89, 11.31, 48.5], [2.05, 12.85, 47.38], [0.05, 12.02, 47.34], [2.27, 9.73, 46.9], [0.87, 12.06, 46.74], [3.2, 9.88, 46.67], [1.38, 10.73, 45.97], [0.34, 13.47, 45.55], [0.18, 9.85, 45.38], [2.32, 11.24, 44.73], [2.53, 12.18, 44.58], [3.52, 10.31, 44.15], [0.98, 11.36, 43.56], [2.95, 13.54, 43.44], [0.1, 11.27, 43.14], [2.07, 13.62, 43.02], [3.82, 12.59, 42.41], [0.49, 9.87, 42.01], [0.73, 13.51, 41.84], [2.88, 12.14, 41.17], [2.65, 11.21, 41.0], [1.68, 13.06, 40.6], [4.21, 12.03, 40.01], [2.26, 9.83, 39.9], [0.79, 12.11, 39.59], [3.14, 9.74, 39.48], [1.37, 10.78, 38.88], [0.38, 13.5, 38.5], [0.15, 9.87, 38.32], [2.32, 11.23, 37.64], [2.55, 12.16, 37.47], [3.52, 10.31, 37.07], [0.98, 11.36, 36.48], [2.95, 13.54, 36.36], [0.1, 11.27, 36.06], [2.07, 13.62, 35.94], [3.83, 12.59, 35.36], [0.48, 9.91, 34.85], [0.72, 13.5, 34.81], [2.86, 12.09, 34.16], [2.72, 11.15, 34.05], [1.66, 12.99, 33.58], [4.16, 12.15, 32.84], [1.97, 9.58, 32.4], [0.79, 11.96, 32.67], [2.34, 9.13, 31.62], [1.03, 10.7, 31.82], [-0.01, 13.93, 30.9], [0.24, 10.58, 30.52], [3.11, 7.63, 48.22], [2.89, 6.74, 48.5], [2.05, 8.28, 47.38], [0.05, 7.46, 47.34], [2.27, 5.17, 46.9], [0.87, 7.49, 46.74], [3.2, 5.32, 46.67], [1.38, 6.17, 45.97], [0.34, 8.9, 45.55], [0.18, 5.28, 45.38], [2.32, 6.67, 44.73], [2.53, 7.61, 44.58], [3.52, 5.75, 44.15], [0.98, 6.79, 43.56], [2.95, 8.97, 43.44], [0.1, 6.7, 43.14], [2.07, 9.06, 43.02], [3.82, 8.03, 42.41], [0.49, 5.3, 42.01], [0.73, 8.94, 41.84], [2.88, 7.57, 41.17], [2.65, 6.64, 41.0], [1.68, 8.49, 40.6], [4.21, 7.46, 40.01], [2.26, 5.26, 39.9], [0.79, 7.55, 39.59], [3.14, 5.17, 39.48], [1.37, 6.21, 38.88], [0.38, 8.94, 38.5], [0.15, 5.3, 38.32], [2.32, 6.66, 37.64], [2.55, 7.59, 37.47], [3.52, 5.75, 37.07], [0.98, 6.79, 36.48], [2.95, 8.97, 36.36], [0.1, 6.7, 36.06], [2.07, 9.06, 35.94], [3.81, 8.02, 35.32], [0.51, 5.32, 34.83], [0.67, 8.97, 34.68], [2.79, 7.56, 34.11], [2.66, 6.61, 33.97], [1.53, 8.38, 33.45], [4.04, 7.43, 32.81], [2.21, 5.12, 32.64], [0.67, 7.25, 32.64], [2.96, 4.97, 32.03], [1.05, 5.93, 31.97], [0.31, 9.73, 30.07], [0.12, 5.21, 30.96], [3.11, 3.07, 48.22], [2.89, 2.18, 48.5], [2.05, 3.71, 47.38], [0.05, 2.89, 47.34], [2.27, 0.6, 46.9], [0.87, 2.93, 46.74], [3.2, 0.75, 46.67], [1.38, 1.6, 45.97], [0.34, 4.34, 45.55], [0.18, 0.71, 45.38], [2.32, 2.1, 44.73], [2.53, 3.04, 44.58], [3.52, 1.18, 44.15], [0.98, 2.22, 43.56], [2.95, 4.41, 43.44], [0.1, 2.14, 43.14], [2.07, 4.49, 43.02], [3.82, 3.46, 42.41], [0.49, 0.74, 42.01], [0.73, 4.37, 41.84], [2.88, 3.01, 41.17], [2.65, 2.08, 41.0], [1.68, 3.93, 40.6], [4.21, 2.9, 40.01], [2.26, 0.7, 39.9], [0.79, 2.98, 39.59], [3.14, 0.6, 39.48], [1.37, 1.65, 38.88], [0.38, 4.37, 38.5], [0.15, 0.74, 38.32], [2.32, 2.1, 37.64], [2.55, 3.03, 37.47], [3.52, 1.18, 37.07], [0.98, 2.22, 36.48], [2.95, 4.41, 36.36], [0.1, 2.14, 36.06], [2.07, 4.49, 35.94], [3.82, 3.45, 35.31], [0.56, 0.79, 34.97], [0.69, 4.38, 34.67], [2.83, 2.96, 34.12], [2.7, 2.01, 33.91], [1.63, 3.81, 33.47], [4.13, 2.85, 32.83], [2.27, 0.66, 32.74], [0.75, 2.8, 32.51], [3.09, 0.5, 32.19], [1.17, 1.43, 31.86], [0.39, 4.3, 30.81], [0.1, 0.41, 31.28], [3.11, 16.76, 48.22], [2.89, 15.87, 48.5], [2.05, 17.41, 47.38], [0.05, 16.59, 47.34], [2.27, 14.3, 46.9], [0.87, 16.62, 46.74], [3.2, 14.45, 46.67], [1.38, 15.3, 45.97], [0.34, 18.03, 45.55], [0.18, 14.41, 45.38], [2.32, 15.8, 44.73], [2.53, 16.74, 44.58], [3.52, 14.88, 44.15], [0.98, 15.92, 43.56], [2.95, 18.1, 43.44], [0.1, 15.83, 43.14], [2.07, 18.19, 43.02], [3.82, 17.16, 42.41], [0.49, 14.44, 42.01], [0.73, 18.07, 41.84], [2.88, 16.7, 41.17], [2.65, 15.78, 41.0], [1.68, 17.62, 40.6], [4.21, 16.59, 40.01], [2.26, 14.4, 39.9], [0.79, 16.68, 39.59], [3.14, 14.3, 39.48], [1.37, 15.34, 38.88], [0.38, 18.07, 38.5], [0.15, 14.43, 38.32], [2.32, 15.79, 37.64], [2.55, 16.72, 37.47], [3.52, 14.88, 37.07], [0.98, 15.92, 36.48], [2.95, 18.1, 36.36], [0.1, 15.83, 36.06], [2.07, 18.19, 35.94], [3.87, 17.18, 35.37], [0.53, 14.45, 34.94], [0.78, 18.12, 34.81], [2.95, 16.72, 34.12], [2.72, 15.78, 33.99], [1.74, 17.64, 33.58], [4.24, 16.67, 33.04], [2.2, 14.35, 32.94], [0.86, 16.63, 32.69], [3.05, 14.36, 32.34], [1.1, 15.16, 32.23], [0.42, 17.78, 31.54], [4.18, 14.63, 31.55]], "largest_force_eV_per_A": 0.125}, "notes_on_the_results": {"warnings": ["r²SCAN all but closes InAs's gap, so its edges are less sure.", "The joined cell has rearranged, moving an atom of H in BeO₂H₂ by 1.6 Å, and another search could end elsewhere."]}, "run_times": ["structure search with the learned potential PET-MAD and D3 (266 atoms): 1,407 s on 16 vCPUs (AMD EPYC).", "r²SCAN+rVV10 potentials and edges of a bulk crystal in our DFT code, 2 runs (2 to 20 atoms): 4 to 7 s each on 16 vCPUs (AMD EPYC).", "HSE06 band edges of a bulk crystal in our DFT code, 2 runs (2 to 20 atoms): 6 to 13 s each on 16 vCPUs (AMD EPYC, Intel Xeon).", "r²SCAN+rVV10 relaxation of a slab in our DFT code, 5 runs (66 to 266 atoms): 95 to 1,561 s each on 16 vCPUs (AMD EPYC).", "r²SCAN+rVV10 single point of a slab in our DFT code, 5 runs (66 to 266 atoms): 67 to 381 s each on 16 vCPUs (AMD EPYC, Intel Xeon)."]}